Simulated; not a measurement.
{"formula": "Ba2Zn5Sn", "space_group": "Cmcm", "property": "Bader charges", "method": {"name": "r²SCAN, with Bader's analysis of the density", "program": "our DFT code", "known_error": "In our tests on over 100 crystals, our DFT code's and VASP's mean charges of an element differed by 0.01 e in the median, and by about 0.3 e at most, in perchlorates, where our DFT code's match a calculation with all the electrons."}, "notes": ["Sites are numbered by element in the order of the structure's list, and are given only where an element's atoms differ by 0.05 e or more.", "A Bader charge is not an oxidation state: in a salt it's usually smaller, and in an alloy it also counts how the atoms share the space.", "Our own script averages the atoms' charges, and gives any maximum of the density on a bond between two like atoms of a non-metal or metalloid to those atoms.", "Electrons between the atoms, as in an electride, count as an atom's unless the density has a maximum there.", "The values leave out spin–orbit coupling."], "caution": "The crystal's structure or ground state is in some doubt; see the notes after the results.", "values": {"mean_charges_e": {"Ba": 1.18, "Zn": -0.28, "Sn": -0.99}, "charges_of_unlike_sites_e": {"Ba1": 1.22, "Ba2": 1.14, "Zn1": -0.15, "Zn2": -0.32, "Zn3": -0.3}, "mean_basin_volumes_Å3": {"Ba": 27.1, "Zn": 21.6, "Sn": 37.3}}, "structure": {"cell": {"a": 4.888, "b": 17.349, "c": 9.409}, "sites": [["Ba", "4a", 0, 0, 0], ["Ba", "4c", 0, 0.2107, 0.25], ["Zn", "4c", 0, 0.4039, 0.25], ["Zn", "8f", 0, 0.1848, 0.6102], ["Zn", "8f", 0, 0.3461, 0.5059], ["Sn", "4c", 0, 0.5636, 0.25]], "relaxed_in": "r²SCAN", "starting_structure": "a guess, made by putting other elements into a structure that a learned potential had relaxed, and scaling its cell"}, "ground_state": {"method": "r²SCAN", "program": "our DFT code", "energy_above_hull_meV_per_atom": 114, "magnetic_order": "ferromagnetic", "kind_of_order_is_decided_in_this_method": false}, "notes_on_the_results": {"notes": ["The remaining notes are on the crystal's structure and ground state.", "The magnetic order is undecided, since no order with opposed spins was tried. DFT often gives a metal weak moments that the real one lacks, so this one's may not be real."]}, "run_times": {"this_property": ["Our DFT code, r²SCAN single point with Bader charges (16 atoms, 240 k-points, spin-polarised): 52 s on 16 vCPUs (AMD EPYC)."]}}